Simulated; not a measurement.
{"formula": "CaIr2GaP", "space_group": "P4/nmm", "property": "orbital make-up of the electronic states", "method": {"name": "r²SCAN, with Löwdin's projections of the states", "program": "our DFT code", "known_error": "In our tests on 61 crystals, our DFT code and VASP agreed within 0.05 eV on a centre and 1 point on a share nine times in ten, but another choice of orbitals often changes a share by 10 to 60% of itself, and typically moves a centre by 0.1 eV, or by 0.3 for an early metal's d and 0.7 for a metal's p."}, "notes": ["Our DFT code projects the states on free atoms' orbitals, made orthogonal by Löwdin's method, and our own script averages over energy, so counts and shares are approximate.", "A shell's centre is the mean energy of the middle 80% of its filled states, over all its element's atoms, and its marks are the means around their 10% and 90% points. Its count includes its share of the bonds, so a formally empty shell has one too.", "Energies are from the Fermi level, and states are counted down to −12 eV, or −17 for Ga 4s, Ga 4p and P 3p. A shell may have gaps between its marks, so its centre is a mean and needn't be a level. Weight in a distant band can pull a mark far out, and the centre too.", "Densities of states are of both spins, and are converged to about 5%, except beside narrow peaks and in dips. Those at the Fermi level are averaged over about 0.1 eV, so beside a steep edge they take in its tail.", "The rest of the states lies in shells that aren't named, such as most elements' outer s, or in no orbital, as between the atoms. Most metals' empty p shells aren't projected on, so their neighbours' counts and shares take in part of that weight.", "The empty d shell of Ca is projected on for the shares, and not for the counts.", "The d shell of Ca is wide enough to take in part of the neighbours' states, so its weight at the Fermi level can be too high.", "These states are calculated without spin–orbit coupling, which would split Ir 5d."], "values": {"filled_shells": {"Ir 5d": {"electrons_per_atom": 8.1, "centre_eV": -3.4, "lower_mark_eV": -6.3, "upper_mark_eV": -1.5}, "Ga 4s": {"electrons_per_atom": 1.2, "centre_eV": -7.16, "lower_mark_eV": -9.9, "upper_mark_eV": -2.4}, "Ga 4p": {"electrons_per_atom": 2.2, "centre_eV": -4.0, "lower_mark_eV": -8.2, "upper_mark_eV": -0.7}, "P 3p": {"electrons_per_atom": 3.6, "centre_eV": -5.87, "lower_mark_eV": -7.8, "upper_mark_eV": -2.1}}, "states_at_the_fermi_level_per_eV_per_atom": 0.39, "mean_states_per_eV_per_atom_in_ranges_from_the_fermi_level": {"−1.5 to 0 eV": 0.34, "−0.3 to 0 eV": 0.38, "0 to 0.3 eV": 0.54, "0 to 1.5 eV": 0.5}, "shares_at_the_fermi_level_percent": {"Ir 5d": 39, "Ga 4p": 22, "Ca 3d": 14, "P 3p": 12, "Ga 4s": 2, "the rest": 11}, "states_at_the_fermi_level_per_eV_per_atom_of_its_element": {"Ca 3d": 0.27, "Ir 5d": 0.38, "Ga 4s": 0.046, "Ga 4p": 0.43, "P 3p": 0.24}}, "structure": {"origin_choice": 2, "cell": {"a": 4.019, "c": 10.367}, "sites": [["Ca", "2c", 0.25, 0.25, 0.2473], ["Ir", "2a", 0.75, 0.25, 0], ["Ir", "2c", 0.25, 0.25, 0.6512], ["Ga", "2b", 0.75, 0.25, 0.5], ["P", "2c", 0.25, 0.25, 0.8722]], "relaxed_in": "r²SCAN", "starting_structure": "a guess, made by putting other elements into another crystal's structure, and relaxing or resizing it with learned potentials"}, "ground_state": {"method": "r²SCAN", "program": "our DFT code", "energy_above_hull_meV_per_atom": 3, "magnetic_order": "none"}, "notes_on_the_results": {"notes": ["Within 1.5 eV of the Fermi level the density of states, per eV and atom and averaged over about 0.1 eV, is highest (0.67) at +0.95 eV. Within 1.5 eV of the Fermi level it is lowest (0.29) at −1.25 eV."]}, "run_times": {"this_property": ["Our DFT code, r²SCAN single point with density of states, 2 runs (10 atoms, 324 k-points, 1,792-point k-mesh for the density of states): 16 s each on 16 vCPUs (AMD EPYC).", "Of these, the runs added for the analysis of the shells (methods run: r²SCAN) used 4.3 vCPU-minutes.", "Of these, the runs added for the analysis of the Fermi level (methods run: r²SCAN) used 4.3 vCPU-minutes.", "A calculation may also rest on runs that weren't added for it."]}}